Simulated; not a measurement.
{"formula": "Ca3MgIr3", "space_group": "Cmcm", "property": "magnetic ground state among collinear orders", "method": {"name": "r²SCAN", "program": "dft", "known_error": "On metals with no moment on V to Ni or in an f shell in our tests, it told rightly whether a magnet has a net moment or is an antiferromagnet in 4 of 7, gave moments to 7 of 18 that have no magnetic order, and made weak magnets' moments several times too large. Its competing phases and elements may have used any of our builds. Put on one zero, their energies agreed within 0.13 meV per atom in nine of ten, but about one magnetic run in fifty ended in another state."}, "notes": ["The moments are spins alone, and a site's is that within a sphere whose radius is about 0.4 of its atom's shortest bond.", "A label such as Ir1 counts that element's sites, in the structure's order.", "The values with spin–orbit coupling rest on a further run, with no atom moved and the spins started along c. All the others leave it out."], "caution": "Some of these results are doubtful; see the notes after them.", "values": {"magnetic_order": "antiferromagnetic", "kind_of_order_is_decided_in_this_method": false, "net_moment_μB_per_formula_unit": 0.0, "site_moments_μB": {"Ir1": [0.26, -0.26], "Ir2": [0.24, -0.24]}, "with_spin_orbit": {"sizes_of_spin_moments_μB": {"Ir": 0.14}}, "without_it_on_the_same_k_points": {"sizes_of_spin_moments_μB": {"Ir": 0.25}}, "list_of_orders": [{"order": "the ground state's order (spins opposed in none of the Ir1–Ir1 pairs at 4.49 Å and all of the Ir2–Ir2 pairs at 5.00 Å)", "energy_meV_per_magnetic_atom": -1.2}, {"order": "spins opposed in all of the Ir1–Ir1 pairs at 4.49 Å and half of the Ir2–Ir2 pairs at 5.00 Å", "energy_meV_per_magnetic_atom": -0.3}, {"order": "parallel spins", "energy_meV_per_magnetic_atom": 0}]}, "structure": {"cell": {"a": 4.49, "b": 10.437, "c": 13.274}, "sites": [["Ca", "4c", 0, 0.0074, 0.25], ["Ca", "8f", 0, 0.28, 0.6104], ["Mg", "4a", 0, 0, 0], ["Ir", "4c", 0, 0.3155, 0.25], ["Ir", "8f", 0, 0.4338, 0.0866]], "relaxed_in": "r²SCAN", "starting_structure": "a guess, made by putting other elements into another crystal's structure, and relaxing or resizing it with learned potentials"}, "ground_state": {"method": "r²SCAN", "program": "dft", "energy_above_hull_meV_per_atom": 0}, "notes_on_the_results": {"notes": ["By their coarse meshes of k-points, the list's energies can be several meV off.", "The magnetic order is undecided, since the lowest states are too close to rank with confidence. One of them has a net moment of 0.6 μB per formula unit, and the values are for another. Spins are parallel out to 4.49 Å, and opposed in all of the Ir2–Ir2 pairs at 5.00 Å and in all of the Ir1–Ir2 pairs at 5.06 Å. The spins form alternating (100) layers, 2.2 Å apart. DFT often gives a metal weak moments that the real one lacks, so this one's may not be real.", "This is the lowest state found from 23 collinear starts. The list's distances and energies, per Ir, are from rougher runs with fewer k-points, on the structure relaxed from parallel spins. With the full k-points, and relaxed only where that promised a gain, this state lies 1.7 meV per Ir below parallel spins. Relaxing this order promised next to no gain, so its structure is the one to which the parallel start relaxed. The list leaves out the state without moments, which lies at +9.6.", "Spin–orbit coupling takes the ground state's density of states at the Fermi level from 0.29 to 0.44 per eV per atom."]}}